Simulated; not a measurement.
{"material": "R-3m RbPrSe₂(10-14) on F-43m ScNiBi(110)", "family": "junctions of semiconductors and insulators", "design": {"substrate": "ScNiBi", "film": "RbPrSe2", "fit": 1}, "method": "One abrupt interface between two stoichiometric slabs in vacuum, at 0 K, with the film strained to the substrate. Indices are on the axes of each space group's standard setting. Each crystal was relaxed beforehand in r²SCAN+rVV10 in VASP. The learned potential PET-MAD ranked its faces and endings, and with D3 chose the arrangement, and but for magnetic metals and some other magnets set the film's thinning and inner displacements and each slab's far face, which DFT holds as they are. r²SCAN+rVV10 in our DFT code (PAW, 480 eV, dipole correction) relaxed up to 6 Å on each side of the interface, and the same atoms of each slab alone, for up to three pairs of endings. The values are those of the pair with the highest work of separation less the cost of its two cuts, which is the potential's less what the bare slabs gain in DFT. Band edges are those of the unstrained bulk crystals in HSE06, plus any spin–orbit shift from r²SCAN in VASP, lined up by the atoms' potentials in each slab's middle, and followed to the interface along any field there.", "check_against_measurements": {"summary": "The valence offsets were compared with published measurements on 103 pairs, whatever face was measured, and the conduction offsets on 40, many of them derived from measured gaps. They were 0.91 and 0.93 eV off (root mean square). Half of the valence offsets were within 0.38 eV, but 19 missed by over 1 eV, and the worst by 3.9 eV. Sorted afterwards, those with a face that is said to be made neutral by a partly filled plane, or with a warning of a field, did no better than predicting no change, and those with a gap of over 6 eV were about 1.2 eV off. The work and the dipole are unchecked. About a fifth of the library was added after this comparison: most of its magnets, ordered alloys and semimetals, every crystal of over 24 atoms, and those with Pr, Nd or a noble gas.", "properties": {"valence offset": {"bar": "missed, with a mean error in a change of 0.92 eV, against a bar of 0.35 and 1.76 for predicting no change", "least_change_taken_as_resolved": "0.95 eV"}, "conduction offset": {"bar": "missed, with a mean error in a change of 0.70 eV, against a bar of 0.35 and 1.42 for predicting no change", "least_change_taken_as_resolved": "0.95 eV"}}}, "known_limit": "Our DFT code often warns that a k-mesh, which is shifted off Γ, lacks the crystal's symmetry. For 107 bulk crystals with that warning, the HSE06 gaps were within 0.1 eV of VASP's. Its effect on the slabs is untested.", "warnings": ["Spin–orbit coupling may close or invert ScNiBi's gap, which these edges don't allow for, so they may be out by a few tenths of an eV.", "The 4f electrons of Pr are held in the core, as for a trivalent atom, by pslibrary's PAW files with an added f projector that was set by agreement with VASP.", "In real RbPrSe₂, 4f levels can lie inside this gap, which may then be narrower, and neither code has them.", "Nothing tests how far the two crystals would react in time, or whether this interface could be grown. Other faces, endings or oxygen contents can give very different values."], "caution": "Some of these results are doubtful; see the notes after them.", "substrate": {"formula": "ScNiBi", "space_group": "F-43m", "lattice_lengths_A": [6.195, 6.195, 6.195], "face": "(110)", "cells_in_the_ending": 1, "outer_planes_before_relaxing": "ScNiBi, ScNiBi at 2.2 Å", "on_the_relaxed_bare_face": "each element's outermost atom lies at a depth of 0.0 Å for Bi, 0.3 Å for Sc and 0.4 Å for Ni", "hse06_gap_eV": 0.2, "r2scan_rvv10_gap_without_spin_orbit_coupling_eV": 0.26, "spin_orbit_coupling_included": true, "bare_ionisation_energy_eV": 3.84, "bare_electron_affinity_eV": 3.63}, "film": {"formula": "RbPrSe2", "space_group": "R-3m", "lattice_lengths_A": [4.378, 4.378, 23.768], "face": "(10-14)", "cells_in_the_ending": 1, "outer_planes_before_relaxing": "RbPrSe, Se at 0.4 Å", "on_the_relaxed_bare_face": "each element's outermost atom lies at a depth of 0.0 Å for Se, 0.0 Å for Rb and 0.4 Å for Pr", "note": "The lattice lengths are the unstrained crystal's, and the bare levels the strained film's.", "hse06_gap_eV": 2.51, "r2scan_rvv10_gap_without_spin_orbit_coupling_eV": 2.19, "spin_orbit_coupling_included": true, "bare_ionisation_energy_eV": 4.95, "bare_electron_affinity_eV": 2.43}, "fit": "2 cells of RbPrSe₂(10-14) on 3 of ScNiBi(110), with [1-210] along [1-10], in 81.4 Å² and 147 atoms; the film is strained by +0.1% and −1.1% in the plane and +0.5% along its normal", "values": {"valence_offset_eV": -1.8, "conduction_offset_eV": 0.51, "work_of_separation_J_per_m2": 0.7, "shortest_distance_across_A": 2.71, "interface_dipole_eV": -0.69, "alignment": "straddling (type I), with the lower conduction edge in ScNiBi and the higher valence edge in ScNiBi"}, "standard_errors": {}, "definitions": {"valence_offset_eV": "The film's valence edge less the substrate's.", "conduction_offset_eV": "The film's conduction edge less the substrate's.", "work_of_separation_J_per_m2": "The energy to part the interface into two relaxed slabs, with the film still strained.", "shortest_distance_across_A": "The shortest distance between an atom of the substrate and one of the film.", "interface_dipole_eV": "How far joining raises the film's levels against the substrate's, from where a common vacuum level puts them."}, "search": ["the learned potential PET-MAD, with D3's dispersion, relaxed 32 placings, and has a work of separation of 0.81 J/m² for this one", "ScNiBi ends, before relaxing and in one cell of its face, in ScNiBi, ScNiBi at 2.2 Å", "RbPrSe₂ ends, before relaxing and in one cell of its face, in RbPrSe, Se at 0.4 Å", "the potential has no spin, and was given La in place of Pr"], "other_endings": [], "bonding": "shortest distance across 2.71 Å (Se–Sc, the film's atom first); contacts within 1.17 times their covalent radii and 0.7 Å of both atoms' shortest: Se–Sc 3.7 per nm² at 2.71–2.89 Å, Pr–Ni 2.5 per nm² at 3.05–3.35 Å, Rb–Ni 1.2 per nm² at 3.34 Å, Pr–Bi 2.5 per nm² at 3.48–3.49 Å, Rb–Bi 2.5 per nm² at 3.79 Å", "structure": {"cell_A": [[4.381, 0.0, 0.0], [0.0, 18.586, 0.0], [0.0, 0.0, 56.0]], "symbols": "Sc Ni Bi Sc Ni Bi Sc Ni Bi Sc Ni Bi Sc Ni Bi Sc Ni Bi Sc Ni Bi Sc Ni Bi Sc Ni Bi Sc Ni Bi Sc Ni Bi Sc Ni Bi Sc Ni Bi Sc Ni Bi Sc Ni Bi Sc Ni Bi Sc Ni Bi Sc Ni Bi Sc Ni Bi Sc Ni Bi Sc Ni Bi Sc Ni Bi Sc Ni Bi Sc Ni Bi Sc Ni Bi Sc Ni Bi Sc Ni Bi Sc Ni Bi Sc Ni Bi Sc Ni Bi Sc Ni Bi Sc Ni Bi Sc Ni Bi Se Rb Pr Se Se Rb Pr Se Se Rb Pr Se Se Rb Pr Se Se Rb Pr Se Se Rb Pr Se Se Rb Pr Se Se Rb Pr Se Se Rb Pr Se Se Rb Pr Se Se Rb Pr Se Se Rb Pr Se", "substrate_atoms": 99, "positions_from_the_learned_potential_A": [[4.38, 0.11, 7.62], [2.19, 1.65, 7.69], [0.0, 3.16, 7.31], [2.19, 3.09, 9.64], [0.0, 4.64, 9.68], [2.19, 18.57, 9.72], [0.0, 0.0, 11.88], [2.19, 1.55, 11.89], [0.0, 3.1, 11.87], [2.19, 3.1, 14.05], [0.0, 4.65, 14.05], [2.19, 0.0, 14.05], [4.38, 0.0, 16.24], [2.19, 1.55, 16.24], [0.0, 3.1, 16.24], [2.19, 3.1, 18.43], [4.38, 4.65, 18.43], [2.19, 0.0, 18.43], [0.0, 0.0, 20.62], [2.19, 1.55, 20.62], [4.38, 3.1, 20.62], [2.19, 3.1, 22.81], [0.0, 4.65, 22.81], [2.19, 0.0, 22.81], [4.38, 0.02, 24.97], [2.19, 1.55, 24.97], [4.38, 3.11, 24.98], [2.19, 3.09, 27.15], [0.0, 4.65, 27.16], [2.19, 18.54, 27.14], [4.38, 0.03, 29.51], [2.19, 1.56, 29.12], [4.38, 2.99, 29.29], [4.38, 6.3, 7.62], [2.19, 7.84, 7.69], [0.0, 9.36, 7.31], [2.19, 9.29, 9.64], [0.0, 10.83, 9.68], [2.19, 6.18, 9.72], [0.0, 6.2, 11.88], [2.19, 7.75, 11.89], [0.0, 9.29, 11.87], [2.19, 9.29, 14.05], [0.0, 10.84, 14.05], [2.19, 6.2, 14.05], [4.38, 6.2, 16.24], [2.19, 7.74, 16.24], [0.0, 9.29, 16.24], [2.19, 9.29, 18.43], [4.38, 10.84, 18.43], [2.19, 6.2, 18.43], [0.0, 6.2, 20.62], [2.19, 7.74, 20.62], [4.38, 9.29, 20.62], [2.19, 9.29, 22.81], [0.0, 10.84, 22.81], [2.19, 6.2, 22.81], [0.0, 6.21, 25.02], [2.19, 7.74, 25.01], [4.38, 9.3, 25.03], [2.19, 9.28, 27.29], [4.38, 10.84, 27.22], [2.19, 6.18, 27.22], [4.38, 6.2, 29.44], [2.19, 7.73, 29.39], [4.38, 9.37, 29.52], [4.38, 12.5, 7.62], [2.19, 14.04, 7.69], [0.0, 15.55, 7.31], [2.19, 15.48, 9.64], [0.0, 17.03, 9.68], [2.19, 12.37, 9.72], [0.0, 12.39, 11.88], [2.19, 13.94, 11.89], [0.0, 15.49, 11.87], [2.19, 15.49, 14.05], [0.0, 17.04, 14.05], [2.19, 12.39, 14.05], [4.38, 12.39, 16.24], [2.19, 13.94, 16.24], [0.0, 15.49, 16.24], [2.19, 15.49, 18.43], [4.38, 17.04, 18.43], [2.19, 12.39, 18.43], [0.0, 12.39, 20.62], [2.19, 13.94, 20.62], [4.38, 15.49, 20.62], [2.19, 15.49, 22.81], [0.0, 17.04, 22.81], [2.19, 12.39, 22.81], [4.38, 12.38, 25.03], [2.19, 13.92, 24.99], [4.38, 15.48, 24.96], [2.19, 15.48, 27.12], [0.0, 17.06, 27.06], [2.19, 12.36, 27.24], [4.38, 12.67, 29.54], [2.19, 14.1, 29.17], [0.0, 15.64, 29.26], [2.17, 9.73, 48.69], [4.36, 3.09, 48.62], [4.36, 7.83, 48.3], [2.17, 5.74, 48.29], [4.36, 7.68, 45.39], [2.17, 10.3, 45.28], [2.17, 5.6, 45.29], [4.36, 3.58, 45.08], [2.17, 5.62, 42.24], [4.36, 8.22, 42.04], [4.36, 3.57, 42.04], [2.18, 10.8, 41.83], [4.36, 3.61, 39.03], [2.17, 6.2, 38.82], [2.17, 10.84, 38.82], [4.37, 8.79, 38.62], [2.17, 10.84, 35.88], [4.37, 4.19, 35.48], [4.37, 8.76, 35.72], [2.18, 6.73, 35.35], [4.37, 9.04, 32.9], [2.18, 11.33, 32.52], [2.18, 7.2, 32.29], [4.37, 5.2, 31.95], [2.17, 0.43, 48.69], [4.36, 12.38, 48.62], [4.36, 17.12, 48.3], [2.17, 15.03, 48.29], [4.36, 16.98, 45.39], [2.17, 1.01, 45.28], [2.17, 14.89, 45.29], [4.36, 12.87, 45.08], [2.17, 14.92, 42.24], [4.36, 17.51, 42.04], [4.36, 12.86, 42.04], [2.18, 1.51, 41.83], [4.36, 12.9, 39.03], [2.17, 15.49, 38.82], [2.17, 1.55, 38.82], [4.37, 18.08, 38.62], [2.17, 1.53, 35.72], [4.37, 13.42, 35.59], [4.37, 18.07, 35.44], [2.17, 16.05, 35.09], [4.36, 18.1, 32.24], [2.2, 2.36, 32.36], [2.18, 15.81, 31.98], [4.37, 13.69, 32.16]], "relaxed_positions_A": [[4.38, 0.11, 7.62], [2.19, 1.65, 7.69], [0.0, 3.16, 7.31], [2.19, 3.09, 9.64], [0.0, 4.64, 9.68], [2.19, 18.57, 9.72], [0.0, 0.0, 11.88], [2.19, 1.55, 11.89], [0.0, 3.1, 11.87], [2.19, 3.1, 14.05], [0.0, 4.65, 14.05], [2.19, 0.0, 14.05], [4.38, 0.0, 16.24], [2.19, 1.55, 16.24], [0.0, 3.1, 16.24], [2.19, 3.1, 18.43], [4.38, 4.65, 18.43], [2.19, 0.0, 18.43], [0.0, 0.0, 20.62], [2.19, 1.55, 20.62], [4.38, 3.1, 20.62], [2.19, 3.1, 22.81], [0.0, 4.65, 22.81], [2.19, 0.0, 22.81], [4.38, 0.02, 24.99], [2.19, 1.55, 24.98], [4.38, 3.11, 24.99], [2.19, 3.09, 27.16], [-0.0, 4.67, 27.18], [2.19, 18.53, 27.15], [4.38, 0.03, 29.5], [2.19, 1.52, 29.14], [4.38, 2.99, 29.31], [4.38, 6.3, 7.62], [2.19, 7.84, 7.69], [0.0, 9.36, 7.31], [2.19, 9.29, 9.64], [0.0, 10.83, 9.68], [2.19, 6.18, 9.72], [0.0, 6.2, 11.88], [2.19, 7.75, 11.89], [0.0, 9.29, 11.87], [2.19, 9.29, 14.05], [0.0, 10.84, 14.05], [2.19, 6.2, 14.05], [4.38, 6.2, 16.24], [2.19, 7.74, 16.24], [0.0, 9.29, 16.24], [2.19, 9.29, 18.43], [4.38, 10.84, 18.43], [2.19, 6.2, 18.43], [0.0, 6.2, 20.62], [2.19, 7.74, 20.62], [4.38, 9.29, 20.62], [2.19, 9.29, 22.81], [0.0, 10.84, 22.81], [2.19, 6.2, 22.81], [-0.0, 6.21, 25.03], [2.19, 7.74, 25.02], [4.38, 9.3, 25.03], [2.19, 9.28, 27.25], [4.38, 10.89, 27.21], [2.19, 6.17, 27.24], [4.38, 6.2, 29.45], [2.19, 7.76, 29.35], [4.38, 9.39, 29.53], [4.38, 12.5, 7.62], [2.19, 14.04, 7.69], [0.0, 15.55, 7.31], [2.19, 15.48, 9.64], [0.0, 17.03, 9.68], [2.19, 12.37, 9.72], [0.0, 12.39, 11.88], [2.19, 13.94, 11.89], [0.0, 15.49, 11.87], [2.19, 15.49, 14.05], [0.0, 17.04, 14.05], [2.19, 12.39, 14.05], [4.38, 12.39, 16.24], [2.19, 13.94, 16.24], [0.0, 15.49, 16.24], [2.19, 15.49, 18.43], [4.38, 17.04, 18.43], [2.19, 12.39, 18.43], [0.0, 12.39, 20.62], [2.19, 13.94, 20.62], [4.38, 15.49, 20.62], [2.19, 15.49, 22.81], [0.0, 17.04, 22.81], [2.19, 12.39, 22.81], [4.38, 12.4, 25.02], [2.19, 13.92, 25.0], [4.38, 15.49, 24.97], [2.19, 15.48, 27.14], [-0.0, 17.06, 27.1], [2.19, 12.36, 27.23], [4.38, 12.62, 29.46], [2.19, 14.08, 29.21], [0.0, 15.64, 29.3], [2.17, 9.68, 48.63], [4.37, 3.04, 48.56], [4.36, 7.78, 48.24], [2.18, 5.69, 48.23], [4.36, 7.64, 45.33], [2.18, 10.25, 45.22], [2.18, 5.55, 45.23], [4.37, 3.53, 45.03], [2.18, 5.57, 42.19], [4.37, 8.17, 41.98], [4.37, 3.52, 41.98], [2.18, 10.75, 41.77], [4.37, 3.56, 38.98], [2.18, 6.15, 38.77], [2.18, 10.79, 38.77], [4.37, 8.74, 38.56], [2.18, 10.85, 35.85], [4.37, 4.2, 35.48], [4.37, 8.78, 35.68], [2.18, 6.75, 35.35], [4.37, 9.07, 32.88], [2.18, 11.37, 32.49], [2.18, 7.23, 32.35], [4.37, 5.26, 31.99], [2.17, 0.38, 48.63], [4.37, 12.33, 48.56], [4.36, 17.07, 48.24], [2.18, 14.98, 48.23], [4.36, 16.93, 45.33], [2.18, 0.96, 45.22], [2.18, 14.84, 45.23], [4.37, 12.82, 45.03], [2.18, 14.87, 42.19], [4.37, 17.46, 41.98], [4.37, 12.81, 41.98], [2.18, 1.46, 41.77], [4.37, 12.85, 38.98], [2.18, 15.44, 38.77], [2.18, 1.5, 38.77], [4.37, 18.03, 38.56], [2.18, 1.52, 35.71], [4.37, 13.43, 35.54], [4.37, 18.08, 35.43], [2.18, 16.07, 35.06], [4.37, 18.17, 32.29], [2.19, 2.44, 32.35], [2.18, 15.94, 31.99], [4.37, 13.75, 32.12]], "largest_force_eV_per_A": 0.042}, "notes_on_the_results": {"warnings": ["The joined cell has next to no gap in r²SCAN, so the offsets depend on how the states there are filled."]}, "run_times": ["structure search with the learned potential PET-MAD and D3 (147 atoms): 190 s on 16 vCPUs (AMD EPYC).", "r²SCAN+rVV10 potentials and edges of a bulk crystal in our DFT code, 2 runs (3 to 4 atoms): 6 to 10 s each on 16 vCPUs (AMD EPYC).", "HSE06 band edges of a bulk crystal in our DFT code (3 atoms): 7 s on 16 vCPUs (AMD EPYC).", "HSE06 band edges of a bulk crystal in our DFT code (4 atoms): 21 s on 16 vCPUs (AMD EPYC).", "r²SCAN+rVV10 relaxation of a slab in our DFT code, 3 runs (48 to 147 atoms): 84 to 1,345 s each on 16 vCPUs (Intel Xeon).", "r²SCAN+rVV10 single point of a slab in our DFT code, 3 runs (48 to 147 atoms): 62 to 586 s each on 16 vCPUs (Intel Xeon)."]}